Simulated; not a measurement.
{"series": "Selective deposition: HfCl₄ [hafnium tetrachloride] on a layer of each inhibitor on bare TiN(100)", "what_changes": "the inhibitor", "about": "These values are gathered from the members' own records, and the series may have further members that aren't given here. A pair of members is compared in the methods that have both. The methods disagree on it if two put it in opposite orders, each by more than any stated margin, and it's otherwise too close to tell if one is within that margin. Signs are counted likewise. A percentage is null where the mean size is within the margin. Agreement between methods doesn't show that they're right.", "quantities": [{"quantity": "the whole precursor's adsorption energy on the full layer, in eV", "methods_and_checks": ["Plane-wave PAW DFT on slabs in the DFT code. Learned potentials proposed the structures, r²SCAN+rVV10 converged them, and any other method is a single point on those. Energies have no zero-point terms. Each member has the fastest of its searched reactions, by transition-state theory at 250 °C and 10 Pa, so the sort can change along the series. A product can fall back until its by-product leaves, or until a further step uses it up, which is assumed to take a second. An H atom that splits off an arriving molecule on a metal is assumed not to return. The layer is one packing in a small periodic cell, on an ideal slab, and a missing molecule repeats in every cell. A real layer has a range of gaps, and boundaries and dirt, and can spread aside to make room. A co-reactant can also change it, as by hydrolysing a silane's remaining ligands. So these numbers don't say whether a real film grows. No barrier in a layer has been checked against a measurement. Forty cases on layers were searched again, from another seed and with twice the effort. In r²SCAN+rVV10, 76 bound states moved by 0.06 eV on average (5% of the binding), and three were lower by 0.2 to 0.9 eV. 126 reactions' tops moved by 0.15 eV (13% of their mean distance from the gas's level): 12 were lower by 0.2 to 1.3 eV, and 14 higher by 0.2 to 1.0. So the fastest rate at 250 °C moved over a hundredfold on 17 of 75 faces. Both searches share their potentials and their rules for sites, and can miss the same path. These are calculated steps on ideal slabs, and no forecast of whether or where a film grows, even where the methods agree. A rule that we built on such steps called 22 of 50 published cases of selective deposition rightly (44%), where always saying “no selectivity” gets 25."], "members": [{"member": "AcOH [acetic acid]", "r²SCAN+rVV10": -0.39, "rev-vdW-DF2": -0.28, "optB88-vdW": -0.49}, {"member": "BuPO₃H₂ [butylphosphonic acid]", "rev-vdW-DF2": -0.28, "optB88-vdW": -0.43}, {"member": "BuSH [butanethiol]", "r²SCAN+rVV10": -0.33, "rev-vdW-DF2": -0.28, "optB88-vdW": -0.44}, {"member": "EtOH [ethanol]", "r²SCAN+rVV10": -0.38, "optB88-vdW": -0.48}, {"member": "Hacac [acetylacetone (enol)]", "r²SCAN+rVV10": -0.39, "rev-vdW-DF2": -0.33, "optB88-vdW": -0.5}, {"member": "SiMe₂(NMe₂)₂ [bis(dimethylamino)dimethylsilane]", "r²SCAN+rVV10": -3.01, "rev-vdW-DF2": -2.54, "optB88-vdW": -2.73}, {"member": "aniline", "r²SCAN+rVV10": -0.38, "rev-vdW-DF2": -0.25, "optB88-vdW": -0.43}, {"member": "hexyne [3-hexyne]", "r²SCAN+rVV10": -0.45, "rev-vdW-DF2": -0.35, "optB88-vdW": -0.55}]}, {"quantity": "the energy of the fastest reaction's top on the full layer, from the reactants, in eV"}, {"quantity": "the whole precursor's adsorption energy on the layer with one molecule missing, in eV"}, {"quantity": "the energy of the fastest reaction's top on the layer with one molecule missing, from the reactants, in eV"}]}